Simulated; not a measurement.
{"property": "local vibrational modes of a defect", "host": "α-quartz SiO₂", "formula": "SiO2", "defect": "Ga on a site of Si paired with N on a site of O", "symbol": "Ga_Si–N_O", "charge": "-1", "space_group_of_the_host": "P3_221", "series": ["Local modes of N on a site of O paired with another defect, in α-quartz SiO₂", "Local modes of Ga_Si–N_O in α-quartz SiO₂, by charge", "Local modes of Ga_Si–N_O(-1) across hosts"], "method": "Every value is calculated by DFT, and not measured, in the plane-wave PAW program VASP 6.6.1, and is in the meta-GGA r²SCAN unless it's under another method's name. The cell has 72 sites, on the lattice of r²SCAN in our DFT code, with one mean-value k-point, a cutoff of 500 eV and the PAW files Ga_d_GW, N_GW_new, O_GW_new and Si. Its charge has a uniform background, and its forces no correction for that. Each run began with a rough one in PBEsol, from neutral atoms, whose mismatch in charge can set off a BRMIX warning there. The form and spin that it starts from were the lowest at this charge in HSE06, in a search of many sites, shapes and spins in our DFT code, on an earlier build, in which this charge is stable for some Fermi levels. That leaves out states whose carrier spreads into the host's bands. Such a search misses a lower form in about 4% of cases. r²SCAN relaxed that start, and moved the light atom (N#1) by ±0.02 Å along three axes. The other force constants began as the perfect supercell's in r²SCAN, with guessed springs for new bonds. Those that a local mode needs were then calculated, by further moves along it, until at least 95% of it lay along calculated moves. That analysis is by our own code. To compare methods, the screened hybrid HSE06 and the GGAs PBEsol and RPBE were each set to relax the defect in that cell, and to move it there along the highest of those modes, up to three (only the highest of a degenerate set), allowing for a small change in their shape. All keep that one lattice. Each method's own would change its values. There is no dispersion term, spin–orbit coupling, temperature or zero-point expansion of the lattice.", "lab_check": "For modes of heavier atoms, r²SCAN passed a check against 45 measured lines in semiconductors, with none in an oxide. It found no mode for one. Its harmonic values of the rest were 2.0% off on average and 9% at worst, and its changes between defects in one host were 8% off, with the right sign in 269 of the 270 that were over 3%. HSE06 was about 2% off, and PBEsol and RPBE 3 to 4% too low. Over both H and heavier atoms, 45 isotope shifts were 4.6% off. Most of the measured lines were read in abstracts, reviews and tables, and no mode in a gap of the host's bands was among them.", "known_error": "In 95 defects in oxides, nitrides and other crystals with wide gaps, a cell of about twice this size changed local modes by 0.5% on average and 2.6% at most, but for one that relaxed otherwise. A 2×2×2 k-mesh changed those of about 120 defects by 0.2% on average and 3% at most. Harder PAW files at 950 eV changed 115 defects' modes by 0.5% on average and 7% at most. Moving every atom changed three defects' by at most 0.2%. A mode near a band's edge can count as local in one cell and not in another, and one can be missed if it's weakly localised, above all in a gap, or if it lies mostly on a displaced neighbour. Under 1,000 cm⁻¹ HSE06's values, which come from its forces, are now and then rough. ", "definitions": "A local mode here lies outside the perfect crystal's phonon bands (over 1% above their top, or in a gap and 2.5% clear of them), and has at least 30% of its kinetic energy on the light atoms and their neighbours. The defect's other atoms may have modes of their own, which are given apart, and only where they were calculated and lie over 2% above the bands. The point group is that of the atoms within about 3 Å of the defect, to 0.05 Å. Modes that it makes degenerate are given as one, at their mean, since the cell's shape and its k-points can split them, and can lower the point group too. Wavenumbers are harmonic unless they're called anharmonic, and are for each element's commonest isotope. Whether a mode shows in infrared absorption or Raman scattering isn't calculated. A light atom's force constants and own wavenumbers are with every other atom held, along its three principal axes, and aren't lines of a spectrum. Its quartiles are those of the wavenumbers among which its kinetic energy along that axis is shared once all atoms move. Inside the host's bands these are rough, since they rest mostly on the perfect crystal's force constants, and are no sharp lines. A small v is a vacancy.", "structure_in_r²SCAN": {"shape": "One Ga lies on a 4-fold site of Si, with 3 O at 1.82 Å and 1 N at 1.87 Å. One N lies 0.36 Å from a 2-fold site of O, with 1 Si at 1.69 Å and 1 Ga at 1.87 Å. Those two atoms are 1.87 Å apart.", "point_group": "C1", "atoms_Å": {"N#1": "0.000 0.000 0.000", "Si#2": "-1.595 0.366 0.418", "Ga#3": "0.947 0.730 -1.440"}, "largest_force_left_eV/Å": 0.009}, "electrons_in_r²SCAN": {"net_spin_μB": 1, "moments_in_the_atoms'_spheres_μB": {"N#1": 0.63}, "least_gap_within_one_spin_at_the_k_point_eV": 2.02, "energies_of_other_net_spins_above_it_unrelaxed_eV": {"3 μB": 6.07}}, "top_of_the_host's_phonon_bands_in_r²SCAN": "1226 cm⁻¹, from the force constants of a perfect cell of 144 sites. Those lack the long-range field of the longest longitudinal optical waves, which may lie higher, or in a gap. Without that field a gap among the optical bands can also close, and a mode in it then isn't listed.", "local_modes": [{"r²SCAN_wavenumber_cm⁻¹": 991, "degeneracy": 1, "lies": "in the gap between the host's phonon bands, from 861 to 1062 cm⁻¹", "motion": "It mainly stretches Si#2–N#1.", "shares_of_its_kinetic_energy": {"N#1": 0.66, "Si#2": 0.26}, "moves_for_a_longest_of_1": {"N#1": "0.90 -0.03 -0.43", "Si#2": "-0.42 0.06 0.13"}, "changes_of_bonds_with_those_moves": {"N#1–Si#2": 1.41, "N#1–Ga#3": -0.82}, "direction_of_N#1's_move": "65° from the c axis", "isotopes_in_r²SCAN": [{"change": "¹⁵N in place of ¹⁴N at N#1", "wavenumber_cm⁻¹": 970, "shift_cm⁻¹": -21.8}, {"change": "³⁰Si in place of ²⁸Si at Si#2", "wavenumber_cm⁻¹": 983, "shift_cm⁻¹": -8.5}], "by_method_cm⁻¹": {"r²SCAN": 991, "HSE06": 1004, "PBEsol": 966, "RPBE": 958}, "methods'_range_as_%_of_their_mean": 4.7}], "light_atoms_in_r²SCAN": [{"atom": "N#1", "neighbours_Å": {"Si#2": 1.689, "Ga#3": 1.871}, "angle_between_them_°": 126, "principal_axes": [{"axis": "-0.88 -0.02 0.48", "force_constant_eV/Å²": 39.9, "own_wavenumber_cm⁻¹": 881, "quartiles_cm⁻¹": [680, 990, 990]}, {"axis": "0.37 -0.66 0.65", "force_constant_eV/Å²": 11.0, "own_wavenumber_cm⁻¹": 463, "quartiles_cm⁻¹": [330, 450, 550]}, {"axis": "-0.31 -0.75 -0.59", "force_constant_eV/Å²": 3.91, "own_wavenumber_cm⁻¹": 275, "quartiles_cm⁻¹": [170, 260, 330]}]}], "bonds_by_method_Å": {"N#1–Si#2": {"r²SCAN": 1.689, "HSE06": 1.686, "PBEsol": 1.696, "RPBE": 1.701}}, "host_crystal": {"primitive_cell_Å": ["4.9192 0.0000 0.0000", "-2.4596 4.2602 0.0000", "0.0000 0.0000 5.4160"], "supercell_matrices": {"72 sites": [[-1, -2, -1], [1, 2, -1], [2, 0, -1]]}}, "run_times": ["r²SCAN relaxation, force constants and local modes, in VASP, in the small cell (72 atoms): 1,758 s on 16 vCPUs (AMD EPYC).", "HSE06 relaxation and displacements, in VASP, in the small cell (72 atoms): 3,990 s on 32 vCPUs (AMD EPYC).", "PBEsol relaxation and displacements, in VASP, in the small cell (72 atoms): 731 s on 16 vCPUs (AMD EPYC).", "RPBE relaxation and displacements, in VASP, in the small cell (72 atoms): 1,441 s on 16 vCPUs (AMD EPYC).", "r²SCAN single point at another spin, in VASP, in the small cell (72 atoms): 157 s on 16 vCPUs (AMD EPYC)."]}